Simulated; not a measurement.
{"material": "Cmcm Nb₂B₃(010) on C2/c GdNbO₄(010)", "family": "metals on semiconductors and insulators", "design": {"substrate": "GdNbO4", "film": "Nb2B3", "fit": 1}, "method": "One abrupt interface between two stoichiometric slabs in vacuum, at 0 K, with the film strained to the substrate. Indices are on the axes of each space group's standard setting. Each crystal was relaxed beforehand in r²SCAN+rVV10 in VASP. The learned potential PET-MAD ranked its faces and endings, and with D3 chose the arrangement, and but for magnetic metals and some other magnets set the film's thinning and inner displacements and each slab's far face, which DFT holds as they are. r²SCAN+rVV10 in our DFT code (PAW, 480 eV, dipole correction) relaxed up to 6 Å on each side of the interface, and the same atoms of each slab alone, for up to three pairs of endings. The values are those of the pair with the highest work of separation less the cost of its two cuts, which is the potential's less what the bare slabs gain in DFT. Band edges are those of the unstrained bulk crystals in HSE06, plus any spin–orbit shift from r²SCAN in VASP, lined up by the atoms' potentials in each slab's middle, and followed to the interface along any field there.", "check_against_measurements": {"summary": "The barriers were compared with published measurements on 249 pairs, whatever face was measured and with a pair's two barriers related by its measured gap, and were 0.45 eV off for electrons and 0.53 for holes (root mean square), with the largest misses on wide gaps. Their differences between two substrates under one metal beat predicting none, though for electrons only narrowly without the gaps of over 5 eV, but those between two metals on one substrate didn't: they were 0.44 eV off against 0.38, though 70% of those measured at 0.2 eV or more had the right sign. The works were compared with those of 62 pairs, mostly from liquid drops on ceramics or glass and then raised by 28% (the median by which the solid metals' calculated surface energies exceed their liquids' measured surface tensions), and were 0.76 J/m² too high on average, most of all on nitrides, SiC and diamond, and their differences were worse than predicting none (1.04 against 0.54 J/m²). The dipole is unchecked. Where two metals' barriers were calculated to differ by 0.65 eV or more, the measured difference was typically a third of that, so a ranking of metals is the calculation's, and may not hold in real contacts. The 25 electron barriers that were calculated at 0.6 eV or less, with 1.5 eV or more for holes, were 0.5 eV too low on average. About a fifth of the library was added after this comparison: most of its magnets, ordered alloys and semimetals, every crystal of over 24 atoms, and those with Pr, Nd or a noble gas. Eleven electron barriers with those metals, seven of them Cr's, were then 0.77 eV off, or 0.43 without Cr on BN, which was 2.2 eV too low. Three more were stopped unfinished.", "properties": {"electron barrier": {"bar": "missed, with an error in a change of substrate of 0.63 eV, against a bar of 0.40 and 1.31 for predicting no change", "least_change_taken_as_resolved": "0.65 eV"}, "hole barrier": {"bar": "missed, with an error in a change of substrate of 0.80 eV, against a bar of 0.40 and 1.71 for predicting no change", "least_change_taken_as_resolved": "0.8 eV"}}, "failed": {"a barrier's change between two metals on one substrate": "an error of 0.44 eV, against a bar of 0.40 and 0.38 for predicting no change", "work of separation": "an error in a change of 1.04 J/m², against a bar of 0.45 and 0.54 for predicting no change"}}, "known_limit": "Against measurements of liquid metals on crystals with a gap, this method's works of separation did worse than predicting no change. They are those of ideal, clean faces, and can be many times the measured ones, above all on diamond, SiC and nitrides. Where our DFT code holds a lanthanide's 4f shell in the core, it uses pslibrary's PAW files with an added f projector. That projector was set by agreement with VASP, so a repeat in VASP isn't wholly independent.", "warnings": ["The 4f electrons of Gd are held in the core, as for a trivalent atom, by pslibrary's PAW files with an added f projector that was set by agreement with VASP.", "Nothing tests how far the two crystals would react in time, or whether this interface could be grown. Other faces, endings or oxygen contents can give very different values."], "substrate": {"formula": "GdNbO4", "space_group": "C2/c", "lattice_lengths_A": [7.089, 11.015, 5.095], "face": "(010)", "cells_in_the_ending": 1, "outer_planes_before_relaxing": "O₂, GdNb at 1.0 Å, O₂ at 2.0 Å, O₂ at 2.7 Å", "on_the_relaxed_bare_face": "each element's outermost atom lies at a depth of 0.0 Å for O, 0.9 Å for Gd and 1.1 Å for Nb", "hse06_gap_eV": 5.19, "r2scan_rvv10_gap_without_spin_orbit_coupling_eV": 4.12, "spin_orbit_coupling_included": true, "bare_ionisation_energy_eV": 8.29, "bare_electron_affinity_eV": 3.11}, "film": {"formula": "Nb2B3", "space_group": "Cmcm", "lattice_lengths_A": [3.302, 19.476, 3.123], "face": "(010)", "cells_in_the_ending": 1, "outer_planes_before_relaxing": "Nb, B at 0.7 Å, B at 1.7 Å, Nb at 2.6 Å", "on_the_relaxed_bare_face": "each element's outermost atom lies at a depth of 0.0 Å for Nb and 0.7 Å for B", "note": "The lattice lengths are the unstrained crystal's, and the bare levels the strained film's.", "bare_work_function_eV": 4.03}, "fit": "5 cells of Nb₂B₃(010) on 2 of GdNbO₄(010), with [102] along [100], in 54.1 Å² and 196 atoms; the film is strained by +4.6% and +0.3% in the plane and −1.1% along its normal", "values": {"electron_barrier_eV": 0.66, "hole_barrier_eV": 4.52, "work_of_separation_J_per_m2": 1.75, "shortest_distance_across_A": 2.09, "interface_dipole_eV": 0.26}, "standard_errors": {}, "definitions": {"electron_barrier_eV": "The substrate's conduction edge less the Fermi level.", "hole_barrier_eV": "The Fermi level less the substrate's valence edge.", "work_of_separation_J_per_m2": "The energy to part the interface into two relaxed slabs, with the film still strained.", "shortest_distance_across_A": "The shortest distance between an atom of the substrate and one of the film.", "interface_dipole_eV": "How far joining raises the film's levels against the substrate's, from where a common vacuum level puts them."}, "search": ["the learned potential PET-MAD, with D3's dispersion, relaxed 32 placings, and has a work of separation of 1.86 J/m² for this one", "GdNbO₄ ends, before relaxing and in one cell of its face, in O₂, GdNb at 1.0 Å, O₂ at 2.0 Å, O₂ at 2.7 Å", "Nb₂B₃ ends, before relaxing and in one cell of its face, in Nb, B at 0.7 Å, B at 1.7 Å, Nb at 2.6 Å", "the potential has no spin, and was given Y in place of Gd"], "other_endings": [], "bonding": "shortest distance across 2.09 Å (Nb–O, the film's atom first); contacts within 1.17 times their covalent radii and 0.7 Å of both atoms' shortest: Nb–O 11.1 per nm² at 2.09–2.28 Å, Nb–Nb 1.8 per nm² at 2.77 Å", "structure": {"cell_A": [[-4.697, 5.31, 0.0], [-5.493, -5.31, 0.0], [0.0, 0.0, 53.76]], "symbols": "O O Gd Nb O O O O Nb Gd O O O O Gd Nb O O O O Nb Gd O O O O Gd Nb O O O O Nb Gd O O O O Gd Nb O O O O Nb Gd O O O O Gd Nb O O O O Nb Gd O O O O Gd Nb O O O O Nb Gd O O O O Gd Nb O O O O Nb Gd O O O O Gd Nb O O O O Nb Gd O O Nb B B Nb B B Nb B B Nb Nb B B Nb B B Nb B B Nb Nb B B Nb B B Nb B B Nb Nb B B Nb B B Nb B B Nb Nb B B Nb B B Nb B B Nb Nb B B Nb B B Nb B B Nb Nb B B Nb B B Nb B B Nb Nb B B Nb B B Nb B B Nb Nb B B Nb B B Nb B B Nb Nb B B Nb B B Nb B B Nb", "substrate_atoms": 96, "positions_from_the_learned_potential_A": [[-5.34, -1.09, 6.83], [-2.29, 1.1, 6.83], [-3.62, 2.66, 7.82], [-1.27, 0.0, 7.87], [-7.59, -1.27, 8.69], [-5.54, -4.04, 8.7], [-2.65, 1.32, 9.51], [-4.59, 3.99, 9.51], [-3.82, 0.0, 10.28], [-6.57, -2.65, 10.52], [-5.04, 0.85, 11.4], [-7.7, -0.85, 11.39], [-2.43, 1.81, 12.27], [-4.82, 3.5, 12.27], [-6.37, -0.0, 13.16], [-3.62, 2.66, 13.41], [-4.77, 1.36, 14.23], [-7.96, -1.36, 14.23], [-5.42, -1.36, 14.94], [-2.23, 1.36, 14.94], [-6.57, -2.66, 15.76], [-3.82, 0.0, 16.0], [-7.76, -1.81, 16.9], [-5.37, -3.5, 16.9], [-5.18, -0.84, 17.78], [-2.47, 0.84, 17.78], [-3.62, 2.66, 18.67], [-1.27, 0.0, 18.92], [-7.52, -1.3, 19.74], [-5.62, -4.01, 19.74], [-2.67, 1.3, 20.44], [-4.57, 4.01, 20.44], [-3.82, -0.0, 21.26], [-6.57, -2.66, 21.51], [-5.01, 0.84, 22.41], [-7.72, -0.84, 22.41], [-2.42, 1.8, 23.26], [-4.84, 3.49, 23.27], [-6.37, 0.01, 24.1], [-3.63, 2.64, 24.36], [-4.86, 1.41, 25.24], [-7.89, -1.42, 25.2], [-5.35, -1.35, 25.92], [-2.31, 1.32, 25.86], [-6.57, -2.68, 26.58], [-3.83, 0.02, 26.83], [-7.55, -1.68, 27.85], [-5.67, -3.83, 27.77], [-4.95, 4.22, 6.83], [-7.39, 1.1, 6.83], [-4.02, -2.65, 7.82], [-6.37, 0.0, 7.87], [-2.5, -1.27, 8.69], [-5.14, 1.27, 8.7], [-7.75, 1.32, 9.51], [-4.99, -1.32, 9.51], [-8.92, 0.0, 10.28], [-6.17, 2.66, 10.52], [-5.44, -4.46, 11.4], [-2.6, -0.85, 11.39], [-7.52, 1.81, 12.27], [-5.21, -1.81, 12.27], [-1.27, -0.0, 13.16], [-4.02, -2.66, 13.41], [-5.17, -3.95, 14.23], [-2.87, -1.36, 14.23], [-5.02, 3.95, 14.94], [-7.32, 1.36, 14.94], [-6.17, 2.66, 15.76], [-8.92, 0.0, 16.0], [-2.67, -1.81, 16.9], [-4.98, 1.81, 16.9], [-4.78, 4.47, 17.78], [-7.56, 0.84, 17.78], [-4.02, -2.66, 18.67], [-6.37, -0.0, 18.92], [-2.42, -1.3, 19.74], [-5.22, 1.3, 19.74], [-7.77, 1.3, 20.44], [-4.97, -1.3, 20.44], [-8.92, -0.0, 21.26], [-6.17, 2.66, 21.51], [-5.41, -4.47, 22.41], [-2.63, -0.84, 22.41], [-7.49, 1.81, 23.3], [-5.22, -1.79, 23.28], [-1.26, -0.01, 24.1], [-4.01, -2.64, 24.37], [-5.21, -3.91, 25.18], [-2.79, -1.41, 25.26], [-4.99, 4.04, 25.94], [-7.32, 1.28, 25.99], [-6.15, 2.67, 26.71], [-8.89, -0.03, 26.82], [-2.85, -1.87, 27.93], [-4.66, 1.99, 27.9], [-6.44, -2.57, 46.93], [-5.58, -4.69, 46.27], [-1.58, 1.15, 45.33], [-4.95, -3.1, 44.43], [-1.58, 1.15, 43.55], [-5.58, -4.69, 42.67], [-6.44, -2.56, 41.81], [-5.58, -4.69, 40.9], [-1.58, 1.15, 39.94], [-4.95, -3.09, 39.24], [-1.58, 1.15, 37.39], [-4.95, -3.1, 36.69], [-6.44, -2.56, 35.73], [-5.58, -4.69, 34.82], [-6.44, -2.57, 33.96], [-4.95, -3.1, 33.08], [-5.81, -0.96, 32.21], [-4.93, -3.08, 31.3], [-6.43, -2.57, 30.45], [-4.15, -1.51, 29.65], [-2.2, -0.44, 46.93], [-6.04, 2.74, 46.27], [-2.83, -2.04, 45.33], [-5.41, 4.34, 44.43], [-2.84, -2.03, 43.55], [-6.04, 2.74, 42.67], [-2.21, -0.44, 41.81], [-6.04, 2.75, 40.9], [-2.83, -2.03, 39.94], [-5.41, 4.34, 39.24], [-2.83, -2.03, 37.39], [-5.41, 4.34, 36.69], [-2.21, -0.44, 35.73], [-6.04, 2.75, 34.82], [-2.21, -0.44, 33.96], [-5.42, 4.33, 33.07], [-1.58, 1.15, 32.21], [-5.43, 4.34, 31.27], [-2.18, -0.36, 30.38], [-5.56, -4.63, 29.68], [-8.16, 1.68, 46.93], [-7.3, -0.44, 46.27], [-8.79, 0.09, 45.33], [-6.67, 1.15, 44.43], [-8.79, 0.09, 43.55], [-7.3, -0.44, 42.67], [-8.16, 1.68, 41.81], [-7.3, -0.44, 40.9], [-8.79, 0.09, 39.94], [-6.67, 1.15, 39.24], [-8.79, 0.09, 37.39], [-6.67, 1.15, 36.69], [-8.16, 1.68, 35.73], [-7.3, -0.44, 34.82], [-8.16, 1.69, 33.96], [-6.67, 1.16, 33.07], [-2.82, -2.03, 32.2], [-6.66, 1.14, 31.27], [-8.15, 1.64, 30.41], [-6.06, 2.73, 29.51], [-3.92, 3.81, 46.93], [-3.07, 1.68, 46.27], [-4.55, 2.21, 45.33], [-7.93, -2.03, 44.43], [-4.56, 2.21, 43.55], [-3.07, 1.68, 42.67], [-3.93, 3.81, 41.81], [-3.06, 1.68, 40.9], [-4.55, 2.21, 39.94], [-7.93, -2.03, 39.24], [-4.55, 2.22, 37.39], [-7.93, -2.03, 36.69], [-3.93, 3.81, 35.73], [-3.07, 1.68, 34.82], [-3.93, 3.8, 33.96], [-7.94, -2.04, 33.08], [-8.79, 0.09, 32.2], [-7.95, -2.06, 31.3], [-3.96, 3.83, 30.41], [-7.34, -0.54, 29.66], [-5.18, 0.62, 46.93], [-4.32, -1.51, 46.27], [-5.81, -0.97, 45.33], [-3.69, 0.09, 44.43], [-5.81, -0.97, 43.55], [-4.32, -1.5, 42.67], [-5.18, 0.62, 41.81], [-4.32, -1.5, 40.9], [-5.81, -0.97, 39.94], [-3.69, 0.09, 39.24], [-5.81, -0.97, 37.39], [-3.69, 0.09, 36.69], [-5.18, 0.62, 35.73], [-4.32, -1.5, 34.82], [-5.18, 0.62, 33.96], [-3.7, 0.09, 33.07], [-4.57, 2.21, 32.19], [-3.69, 0.11, 31.28], [-5.2, 0.56, 30.38], [-3.21, 1.73, 29.6]], "relaxed_positions_A": [[-5.34, -1.09, 6.83], [-2.29, 1.1, 6.83], [-3.62, 2.66, 7.82], [-1.27, 0.0, 7.87], [-7.59, -1.27, 8.69], [-5.54, -4.04, 8.7], [-2.65, 1.32, 9.51], [-4.59, 3.99, 9.51], [-3.82, 0.0, 10.28], [-6.57, -2.65, 10.52], [-5.04, 0.85, 11.4], [-7.7, -0.85, 11.39], [-2.43, 1.81, 12.27], [-4.82, 3.5, 12.27], [-6.37, 0.0, 13.16], [-3.62, 2.66, 13.41], [-4.77, 1.36, 14.23], [-7.96, -1.36, 14.23], [-5.42, -1.36, 14.94], [-2.23, 1.36, 14.94], [-6.57, -2.66, 15.76], [-3.82, 0.0, 16.0], [-7.76, -1.81, 16.9], [-5.37, -3.5, 16.9], [-5.18, -0.84, 17.78], [-2.47, 0.84, 17.78], [-3.62, 2.66, 18.67], [-1.27, 0.0, 18.92], [-7.52, -1.3, 19.74], [-5.62, -4.01, 19.74], [-2.67, 1.3, 20.44], [-4.57, 4.01, 20.44], [-3.82, 0.0, 21.26], [-6.57, -2.66, 21.51], [-5.01, 0.84, 22.41], [-7.72, -0.84, 22.41], [-2.45, 1.8, 23.26], [-4.81, 3.5, 23.27], [-6.37, 0.01, 24.18], [-3.63, 2.64, 24.41], [-4.83, 1.41, 25.28], [-7.91, -1.41, 25.21], [-5.34, -1.34, 25.92], [-2.28, 1.34, 25.91], [-6.55, -2.67, 26.66], [-3.82, 0.02, 26.94], [-7.51, -1.6, 27.88], [-5.56, -3.74, 27.84], [-4.95, 4.22, 6.83], [-7.39, 1.1, 6.83], [-4.02, -2.65, 7.82], [-6.37, 0.0, 7.87], [-2.5, -1.27, 8.69], [-5.14, 1.27, 8.7], [-7.75, 1.32, 9.51], [-4.99, -1.32, 9.51], [-8.92, 0.0, 10.28], [-6.17, 2.66, 10.52], [-5.44, -4.46, 11.4], [-2.6, -0.85, 11.39], [-7.52, 1.81, 12.27], [-5.21, -1.81, 12.27], [-1.27, 0.0, 13.16], [-4.02, -2.66, 13.41], [-5.17, -3.95, 14.23], [-2.87, -1.36, 14.23], [-5.02, 3.95, 14.94], [-7.32, 1.36, 14.94], [-6.17, 2.66, 15.76], [-8.92, 0.0, 16.0], [-2.67, -1.81, 16.9], [-4.98, 1.81, 16.9], [-4.78, 4.47, 17.78], [-7.56, 0.84, 17.78], [-4.02, -2.66, 18.67], [-6.37, 0.0, 18.92], [-2.42, -1.3, 19.74], [-5.22, 1.3, 19.74], [-7.77, 1.3, 20.44], [-4.97, -1.3, 20.44], [-8.92, 0.0, 21.26], [-6.17, 2.66, 21.51], [-5.41, -4.47, 22.41], [-2.63, -0.84, 22.41], [-7.52, 1.82, 23.28], [-5.19, -1.79, 23.27], [-1.27, -0.01, 24.17], [-4.0, -2.63, 24.42], [-5.2, -3.91, 25.2], [-2.8, -1.4, 25.29], [-4.98, 4.02, 25.95], [-7.33, 1.3, 25.99], [-6.15, 2.66, 26.78], [-8.89, -0.02, 26.89], [-2.91, -1.92, 27.99], [-4.62, 2.03, 27.97], [-6.46, -2.58, 47.0], [-5.61, -4.71, 46.34], [-1.6, 1.13, 45.41], [-4.98, -3.11, 44.5], [-1.6, 1.14, 43.62], [-5.61, -4.71, 42.74], [-6.47, -2.58, 41.88], [-5.61, -4.7, 40.97], [-1.6, 1.14, 40.01], [-4.98, -3.11, 39.31], [-1.6, 1.14, 37.46], [-4.98, -3.11, 36.76], [-6.47, -2.58, 35.8], [-5.61, -4.7, 34.89], [-6.47, -2.58, 34.02], [-4.98, -3.12, 33.14], [-5.84, -0.98, 32.25], [-4.96, -3.12, 31.33], [-6.46, -2.58, 30.48], [-4.23, -1.57, 29.7], [-2.23, -0.46, 47.0], [-6.07, 2.73, 46.34], [-2.86, -2.05, 45.41], [-5.44, 4.32, 44.5], [-2.86, -2.05, 43.62], [-6.07, 2.73, 42.74], [-2.23, -0.46, 41.88], [-6.07, 2.73, 40.97], [-2.86, -2.05, 40.01], [-5.44, 4.32, 39.31], [-2.86, -2.05, 37.46], [-5.44, 4.32, 36.76], [-2.23, -0.46, 35.8], [-6.07, 2.73, 34.89], [-2.23, -0.46, 34.01], [-5.44, 4.32, 33.12], [-1.61, 1.13, 32.25], [-5.46, 4.32, 31.31], [-2.21, -0.38, 30.41], [-5.65, -4.64, 29.73], [-8.18, 1.67, 47.0], [-7.33, -0.46, 46.34], [-8.81, 0.07, 45.41], [-6.7, 1.14, 44.5], [-8.82, 0.07, 43.62], [-7.33, -0.46, 42.74], [-8.19, 1.67, 41.88], [-7.33, -0.46, 40.97], [-8.81, 0.07, 40.01], [-6.7, 1.14, 39.31], [-8.81, 0.07, 37.46], [-6.7, 1.14, 36.76], [-8.19, 1.67, 35.8], [-7.33, -0.46, 34.89], [-8.18, 1.67, 34.01], [-6.69, 1.14, 33.12], [-2.86, -2.05, 32.21], [-6.68, 1.13, 31.31], [-8.17, 1.58, 30.43], [-6.08, 2.72, 29.55], [-3.95, 3.79, 47.0], [-3.09, 1.66, 46.34], [-4.58, 2.2, 45.41], [-7.95, -2.05, 44.5], [-4.58, 2.2, 43.62], [-3.09, 1.67, 42.74], [-3.95, 3.79, 41.88], [-3.09, 1.67, 40.97], [-4.58, 2.2, 40.01], [-7.96, -2.05, 39.31], [-4.58, 2.2, 37.46], [-7.96, -2.05, 36.76], [-3.95, 3.79, 35.8], [-3.09, 1.67, 34.89], [-3.96, 3.79, 34.01], [-7.96, -2.05, 33.13], [-8.81, 0.07, 32.24], [-7.97, -2.05, 31.33], [-3.98, 3.87, 30.43], [-7.29, -0.54, 29.71], [-5.21, 0.6, 47.0], [-4.35, -1.52, 46.34], [-5.84, -0.99, 45.41], [-3.72, 0.07, 44.5], [-5.84, -0.99, 43.62], [-4.35, -1.52, 42.74], [-5.21, 0.61, 41.88], [-4.35, -1.52, 40.97], [-5.84, -0.99, 40.01], [-3.72, 0.08, 39.31], [-5.84, -0.99, 37.46], [-3.72, 0.07, 36.76], [-5.21, 0.61, 35.8], [-4.35, -1.52, 34.89], [-5.2, 0.62, 34.01], [-3.72, 0.08, 33.12], [-4.58, 2.2, 32.21], [-3.72, 0.08, 31.3], [-5.23, 0.54, 30.41], [-3.21, 1.72, 29.66]], "largest_force_eV_per_A": 0.037}, "run_times": ["structure search with the learned potential PET-MAD and D3 (196 atoms): 273 s on 16 vCPUs (AMD EPYC).", "r²SCAN+rVV10 potentials and edges of a bulk crystal in our DFT code (12 atoms): 18 s on 16 vCPUs (AMD EPYC).", "HSE06 band edges of a bulk crystal in our DFT code (12 atoms): 48 s on 16 vCPUs (AMD EPYC).", "r²SCAN+rVV10 relaxation of a slab in our DFT code, 3 runs (96 to 196 atoms): 122 to 3,142 s each on 16 vCPUs (AMD EPYC, Intel Xeon).", "r²SCAN+rVV10 single point of a slab in our DFT code (196 atoms): 1,511 s on 60 vCPUs (AMD EPYC).", "r²SCAN+rVV10 single point of a slab in our DFT code, 2 runs (96 to 100 atoms): 268 to 352 s each on 16 vCPUs (AMD EPYC)."]}